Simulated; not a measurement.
{"solid": "Ti2O3", "about": "A crystal that was tested as a rival to conductors in their atomic layer deposition. It may be unstable, or no solid at these temperatures. It was relaxed from 2 structures of databases, of which the lowest goes on, with no shaking. No other forms were searched, so this needn't be the lowest or the usual one.", "method": "Plane-wave PAW DFT, with no Hubbard U or spin–orbit coupling. rev-vdW-DF2 made the structures, and the other functionals are single points on those. Each energy had a search for lower electronic states, and is extrapolated to no smearing. optB88-vdW is close kin to rev-vdW-DF2, so their agreement shows little, and RPBE has no dispersion, which leaves layered and molecular crystals strained or unbound. Every functional's thermal terms come from rev-vdW-DF2's harmonic phonons (by phonopy), at a fixed volume, with no electronic, magnetic or configurational entropy. Melting, sublimation and other changes of phase are ignored.", "lab_check": "This sort of solid hasn't been checked against measurements here.", "formation_in_eV_an_atom": {"from": "solid Ti and O₂ as an ideal gas at 1 bar", "static_energy": {"rev-vdW-DF2": -3.091, "r²SCAN+rVV10": -3.254, "optB88-vdW": -3.17, "RPBE": -2.632}, "agreement_on_that": "The methods agree on the sign, and range over 0.62 eV an atom, or 20% of their mean.", "enthalpy_at_298_K": {"rev-vdW-DF2": -3.077, "r²SCAN+rVV10": -3.24, "optB88-vdW": -3.156, "RPBE": -2.618}, "free_energy_at_200_°C": {"rev-vdW-DF2": -2.783, "r²SCAN+rVV10": -2.945, "optB88-vdW": -2.862, "RPBE": -2.324}, "free_energy_at_300_°C": {"rev-vdW-DF2": -2.722, "r²SCAN+rVV10": -2.884, "optB88-vdW": -2.801, "RPBE": -2.262}, "free_energy_at_400_°C": {"rev-vdW-DF2": -2.661, "r²SCAN+rVV10": -2.824, "optB88-vdW": -2.74, "RPBE": -2.202}}, "in_rev-vdW-DF2": {"space_group": "Pnma (62)", "volume_in_Å³_an_atom": 9.03, "shortest_distances_in_Å": {"O–O": 2.393, "O–Ti": 1.995, "Ti–Ti": 2.836}, "structure": {"cell": {"a_Å": 7.829, "b_Å": 2.836, "c_Å": 8.132, "alpha": 90.0, "beta": 90.0, "gamma": 90.0}, "fractional_positions": "Ti 0.5299 0.2500 0.1845; Ti 0.0299 0.2500 0.3155; Ti 0.4701 0.7500 0.8155; Ti 0.9701 0.7500 0.6845; Ti 0.6964 0.2500 0.5185; Ti 0.1964 0.2500 0.9815; Ti 0.3036 0.7500 0.4815; Ti 0.8036 0.7500 0.0185; O 0.4425 0.2500 0.6247; O 0.9425 0.2500 0.8753; O 0.5575 0.7500 0.3753; O 0.0575 0.7500 0.1247; O 0.6209 0.2500 0.9472; O 0.1209 0.2500 0.5528; O 0.3791 0.7500 0.0528; O 0.8791 0.7500 0.4472; O 0.2926 0.2500 0.3093; O 0.7926 0.2500 0.1907; O 0.7074 0.7500 0.6907; O 0.2074 0.7500 0.8093"}, "other_forms": [{"space_group": "R-3c (167)", "higher_by_eV_an_atom": 0.007}], "phonons": {"atoms_in_the_supercell": 60, "highest_in_cm⁻¹_with_no_LO–TO_splitting": 682, "zero_point_energy_in_eV_an_atom": 0.076, "entropy_at_298_K_in_J/K_a_mole_of_formula_units": 68.1}}, "Kohn–Sham_gap_in_eV_on_the_k-mesh,_which_can_miss_the_band_edges_or_a_crossing": {"rev-vdW-DF2": 0.22, "r²SCAN+rVV10": 0.35, "optB88-vdW": 0.23, "RPBE": 0.23}, "run_times": ["rev-vdW-DF2 relaxation of a crystal, 2 runs (10 to 20 atoms): 6 to 9 s each on 16 vCPUs (AMD EPYC).", "rev-vdW-DF2 single point, with a search for lower electronic states, 2 runs (10 to 20 atoms): 12 to 13 s each on 16 vCPUs (AMD EPYC).", "r²SCAN+rVV10 single point, with a search for lower electronic states (20 atoms): 29 s on 16 vCPUs (AMD EPYC).", "optB88-vdW single point, with a search for lower electronic states (20 atoms): 14 s on 16 vCPUs (AMD EPYC).", "RPBE single point, with a search for lower electronic states (20 atoms): 12 s on 16 vCPUs (AMD EPYC).", "rev-vdW-DF2 forces for phonopy's finite displacements, in the DFT code (60 atoms): 110 s on 16 vCPUs (AMD EPYC)."]}